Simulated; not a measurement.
{"formula": "Ra3Ti2S7", "space_group": "I4/mmm", "property": "Bader charges", "method": {"name": "r²SCAN+rVV10, with Bader's analysis of the density", "program": "our DFT code", "known_error": "In our tests on over 100 crystals, our DFT code's and VASP's mean charges of an element differed by 0.01 e in the median, and by about 0.3 e at most, in perchlorates, where our DFT code's match a calculation with all the electrons."}, "notes": ["Sites are numbered by element in the order of the structure's list, and are given only where an element's atoms differ by 0.05 e or more.", "A Bader charge is not an oxidation state: in a salt it's usually smaller, and in an alloy it also counts how the atoms share the space.", "Our own script averages the atoms' charges, and gives any maximum of the density on a bond between two like atoms of a non-metal or metalloid to those atoms.", "The values leave out spin–orbit coupling.", "The remaining notes are on the crystal's structure and ground state.", "Nearly all the compounds of Ra from which the hull is built are copies of like elements' compounds, so a missing competing phase is likelier than usual."], "caution": "The crystal's structure or ground state is in some doubt; see the notes after the results.", "structure": {"cell": {"a": 4.823, "c": 25.694}, "sites": [["Ra", "2a", 0, 0, 0], ["Ra", "4e", 0, 0, 0.1818], ["Ti", "4e", 0, 0, 0.403], ["S", "2b", 0, 0, 0.5], ["S", "4e", 0, 0, 0.3081], ["S", "8g", 0, 0.5, 0.0943]], "relaxed_in": "r²SCAN+rVV10", "starting_structure": "a guess, made by putting other elements into another crystal's structure, with its cell estimated from like compounds, by learned potentials and a fit to DFT's volumes"}, "values": {"mean_charges_e": {"Ra": 1.54, "Ti": 1.88, "S": -1.2}, "charges_of_unlike_sites_e": {"S1": -1.17, "S2": -1.28, "S3": -1.16}, "mean_basin_volumes_Å3": {"Ra": 29.3, "Ti": 8.9, "S": 27.6}}, "ground_state": {"method": "r²SCAN+rVV10", "program": "our DFT code", "energy_above_hull_meV_per_atom": 42, "magnetic_order": "none"}, "notes_on_the_results": {"notes": ["The remaining notes are on the crystal's structure and ground state.", "In r²SCAN+rVV10, a gap as narrow as this crystal's is often half the real one, or less."]}, "run_times": {"this_property": ["Our DFT code, r²SCAN+rVV10 single point with Bader charges (12 atoms, 128 k-points): 29 s on 4 vCPUs (Intel Xeon)."]}}